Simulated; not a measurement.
{"formula": "Rb2U3Po6", "space_group": "C2/m", "property": "orbital make-up of the electronic states", "method": {"name": "r²SCAN+rVV10, with Löwdin's projections of the states", "program": "our DFT code", "known_error": "In our tests on 61 crystals, our DFT code and VASP agreed within 0.05 eV on a centre and 1 point on a share nine times in ten, but another choice of orbitals often changes a share by 10 to 60% of itself, and typically moves a centre by 0.1 eV, or by 0.3 for an early metal's d and 0.7 for a metal's p."}, "notes": ["Our DFT code projects the states on free atoms' orbitals, made orthogonal by Löwdin's method, and our own script averages over energy, so counts and shares are approximate.", "A shell's centre is the mean energy of the middle 80% of its filled states, over all its element's atoms, and its marks are the means around their 10% and 90% points. Its count includes its share of the bonds, so a formally empty shell has one too.", "Energies are from the Fermi level, and states are counted down to −12 eV, or −17 for Rb 4p, U 6d and Po 6p. A shell may have gaps between its marks, so its centre is a mean and needn't be a level. Weight in a distant band can pull a mark far out, and the centre too.", "In reality the 5f states of U are much changed by spin–orbit coupling and by correlation, which are left out, so their figures are only a rough guide.", "Densities of states are of both spins, and are converged to about 5%, except beside narrow peaks and in dips. Those at the Fermi level are averaged over about 0.1 eV, so beside a steep edge they take in its tail.", "The empty d shell of Rb isn't projected on, though those of Ca, Sr and Ba are. So the other atoms' figures take in part of that weight, and can read up to about a fifth higher than they would beside one of those three.", "The rest of the states lies in shells that aren't named, such as most elements' outer s, or in no orbital, as between the atoms. Most metals' empty p shells aren't projected on, so their neighbours' counts and shares take in part of that weight.", "The d shell of U is wide enough to take in part of the neighbours' states, so its weight in the filled states and at the Fermi level can be too high.", "These states are calculated without spin–orbit coupling, which would split Po 6p and Rb 4p.", "The remaining notes are on the crystal's structure and ground state.", "Nearly all the compounds of Po from which the hull is built are copies of like elements' compounds, so a missing competing phase is likelier than usual.", "A partly filled 5f shell has several states in r²SCAN, and a calculation can end in one that is up to 0.1 eV per atom above the lowest, with another gap and another ranking of the magnetic orders. In our tests, r²SCAN's volumes for metals with moments on uranium ran from 4% too small to 7% too large.", "DFT can miss strong correlation in the 5f bands of uranium, so the real states at the Fermi level may be quite different.", "r²SCAN+rVV10 can give a metal moments that are too large, or that the real one lacks, and can choose the wrong order."], "caution": "The crystal's structure or ground state is in some doubt; see the notes after the results.", "values": {"filled_shells": {"Rb 4p": {"electrons_per_atom": 6.0, "centre_eV": -11.98, "lower_mark_eV": -12.4, "upper_mark_eV": -11.9}, "U 6d": {"electrons_per_atom": 2.2, "centre_eV": -2.98, "lower_mark_eV": -10.2, "upper_mark_eV": -1.5}, "U 5f": {"electrons_per_atom": 3.0, "centre_eV": -0.63, "lower_mark_eV": -1.7, "upper_mark_eV": -0.2}, "Po 6p": {"electrons_per_atom": 4.5, "centre_eV": -2.27, "lower_mark_eV": -3.4, "upper_mark_eV": -1.4}}, "states_at_the_fermi_level_per_eV_per_atom": 0.43, "mean_states_per_eV_per_atom_in_ranges_from_the_fermi_level": {"−1.5 to 0 eV": 0.75, "−0.3 to 0 eV": 0.5, "0 to 0.3 eV": 0.28, "0 to 1.5 eV": 0.78}, "shares_at_the_fermi_level_percent": {"U 5f": 69, "Po 6p": 19, "U 6d": 10, "the rest": 2}, "states_at_the_fermi_level_per_eV_per_atom_of_its_element": {"U 6d": 0.16, "U 5f": 1.08, "Po 6p": 0.15}}, "structure": {"cell": {"a": 7.891, "b": 13.607, "c": 9.259, "beta": 106.59}, "sites": [["Rb", "4g", 0, 0.1661, 0], ["U", "2c", 0, 0, 0.5], ["U", "4h", 0, 0.332, 0.5], ["Po", "4i", 0.2682, 0, 0.291], ["Po", "8j", 0.2386, 0.1646, 0.7107]], "relaxed_in": "r²SCAN+rVV10", "starting_structure": "a guess, made by putting other elements into another crystal's structure, with its cell estimated from like compounds, by learned potentials and a fit to DFT's volumes"}, "ground_state": {"method": "r²SCAN+rVV10", "program": "our DFT code", "energy_above_hull_meV_per_atom": 23, "magnetic_order": "ferromagnetic", "kind_of_order_is_decided_in_this_method": false}, "notes_on_the_results": {"notes": ["Within 1.5 eV of the Fermi level the density of states, per eV and atom and averaged over about 0.1 eV, is highest (2.26) at +1.15 eV. Within 1.5 eV of the Fermi level it is lowest (0.007) at +0.50 eV.", "The remaining notes are on the crystal's structure and ground state.", "The ground state's moments on uranium are the spins alone, without the orbital moments that spin–orbit coupling brings. The real moments on uranium, and their order, may be quite different, and in many such metals they vanish.", "The magnetic order is undecided, since the lowest states are too close to rank with confidence."]}, "run_times": {"this_property": ["Our DFT code, r²SCAN+rVV10 single point with density of states (11 atoms, 144 k-points, 800-point k-mesh for the density of states, spin-polarised): 12 min on 16 vCPUs (AMD EPYC)."]}}